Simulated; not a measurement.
{"formula": "Fr2N2Br", "space_group": "C2/m", "property": "orbital make-up of the electronic states", "method": {"name": "r²SCAN+rVV10, with Löwdin's projections of the states", "program": "our DFT code", "known_error": "In our tests on 61 crystals, our DFT code and VASP agreed within 0.05 eV on a centre and 1 point on a share nine times in ten, but another choice of orbitals often changes a share by 10 to 60% of itself, and typically moves a centre by 0.1 eV, or by 0.3 for an early metal's d and 0.7 for a metal's p."}, "notes": ["Our DFT code projects the states on free atoms' orbitals, made orthogonal by Löwdin's method, and our own script averages over energy, so counts and shares are approximate.", "A shell's centre is the mean energy of the middle 80% of its filled states, over all its element's atoms, and its marks are the means around their 10% and 90% points. Its count includes its share of the bonds, so a formally empty shell has one too.", "Energies are from the valence-band top, and states are counted down to −12 eV. A shell may have gaps between its marks, so its centre is a mean and needn't be a level. Weight in a distant band can pull a mark far out, and the centre too.", "The shares of the highest filled and the lowest empty state are means over any states that are degenerate with them. Those within 0.3 eV can differ, since a flatter band nearby can outweigh that state.", "The rest of the states lies in shells that aren't named, such as most elements' outer s, or in no orbital, as between the atoms. Most metals' empty p shells aren't projected on, so their neighbours' counts and shares take in part of that weight.", "These states are calculated without spin–orbit coupling, which would split Br 4p.", "The remaining notes are on the crystal's structure and ground state.", "Nearly all the compounds of Fr from which the hull is built are copies of like elements' compounds, so a missing competing phase is likelier than usual.", "r²SCAN+rVV10 can choose the wrong magnetic order, or give one to a crystal that really has none."], "caution": "Some of these results are doubtful; see the notes after them.", "values": {"filled_shells": {"N 2p": {"electrons_per_atom": 3.5, "centre_eV": -7.36, "lower_mark_eV": -10.6, "upper_mark_eV": -2.4}, "Br 4p": {"electrons_per_atom": 5.8, "centre_eV": -4.57, "lower_mark_eV": -5.0, "upper_mark_eV": -4.3}}, "shares_within_0.3_eV_of_the_valence_band_top_percent": {"N 2p": 86, "the rest": 14}, "shares_within_0.3_eV_of_the_conduction_band_bottom_percent": {"N 2p": 81, "Br 4p": 1, "the rest": 19}, "shares_of_the_highest_filled_state_percent": {"N 2p": 89, "the rest": 11}, "shares_of_the_lowest_empty_state_percent": {"N 2p": 76, "Br 4p": 1, "the rest": 23}}, "structure": {"cell": {"a": 6.332, "b": 5.886, "c": 10.342, "beta": 127.33}, "sites": [["Fr", "4i", 0.2381, 0, 0.7351], ["N", "4i", 0.39, 0, 0.4771], ["Br", "2a", 0, 0, 0]], "relaxed_in": "r²SCAN+rVV10", "starting_structure": "a guess, made by putting other elements into another crystal's structure, with its cell estimated from like compounds, by learned potentials and a fit to DFT's volumes"}, "ground_state": {"method": "r²SCAN+rVV10", "program": "our DFT code", "energy_above_hull_meV_per_atom": 14, "magnetic_order": "antiferromagnetic"}, "notes_on_the_results": {"notes": ["What a shell has below the lowest energy that is counted, as in the 2s bands of N, O and F, is left out, so its count can be short. That limit may run through a band here, so the marks and centres of N 2p may depend on it.", "The remaining notes are on the crystal's structure and ground state.", "The crystal's relaxation moved far from the starting structure.", "Each spin is spread over several atoms or lies between them. The spin density's absolute value adds up to 0.76 μB per formula unit, and the moments within atomic spheres, without their signs, to 0.23. The state that counts as parallel spins has a net moment of 0.99 μB per formula unit.", "In r²SCAN+rVV10, a gap as narrow as this crystal's is often half the real one, or less."]}, "run_times": {"this_property": ["Our DFT code, r²SCAN+rVV10 single point with density of states (10 atoms, 180 k-points, 10×10×10 k-mesh for the density of states, spin-polarised): 12 min on 16 vCPUs (Intel Xeon)."]}}